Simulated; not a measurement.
{"material": "P6₃/mmc Mg(10-11) on I4₁/amd HfSiO₄(100)", "family": "metals on semiconductors and insulators", "design": {"substrate": "HfSiO4", "film": "Mg", "fit": 1}, "method": "One abrupt interface between two stoichiometric slabs in vacuum, at 0 K, with the film strained to the substrate. Indices are on the axes of each space group's standard setting. Each crystal was relaxed beforehand in r²SCAN+rVV10 in VASP. The learned potential PET-MAD ranked its faces and endings, and with D3 chose the arrangement, and but for magnetic metals and some other magnets set the film's thinning and inner displacements and each slab's far face, which DFT holds as they are. r²SCAN+rVV10 in our DFT code (PAW, 480 eV, dipole correction) relaxed up to 6 Å on each side of the interface, and the same atoms of each slab alone, for up to three pairs of endings. The values are those of the pair with the highest work of separation less the cost of its two cuts, which is the potential's less what the bare slabs gain in DFT. Band edges are those of the unstrained bulk crystals in HSE06, plus any spin–orbit shift from r²SCAN in VASP, lined up by the atoms' potentials in each slab's middle, and followed to the interface along any field there.", "check_against_measurements": {"summary": "The barriers were compared with published measurements on 249 pairs, whatever face was measured and with a pair's two barriers related by its measured gap, and were 0.45 eV off for electrons and 0.53 for holes (root mean square), with the largest misses on wide gaps. Their differences between two substrates under one metal beat predicting none, though for electrons only narrowly without the gaps of over 5 eV, but those between two metals on one substrate didn't: they were 0.44 eV off against 0.38, though 70% of those measured at 0.2 eV or more had the right sign. The works were compared with those of 62 pairs, mostly from liquid drops on ceramics or glass and then raised by 28% (the median by which the solid metals' calculated surface energies exceed their liquids' measured surface tensions), and were 0.76 J/m² too high on average, most of all on nitrides, SiC and diamond, and their differences were worse than predicting none (1.04 against 0.54 J/m²). The dipole is unchecked. Where two metals' barriers were calculated to differ by 0.65 eV or more, the measured difference was typically a third of that, so a ranking of metals is the calculation's, and may not hold in real contacts. The 25 electron barriers that were calculated at 0.6 eV or less, with 1.5 eV or more for holes, were 0.5 eV too low on average. About a fifth of the library was added after this comparison: most of its magnets, ordered alloys and semimetals, every crystal of over 24 atoms, and those with Pr, Nd or a noble gas. Eleven electron barriers with those metals, seven of them Cr's, were then 0.77 eV off, or 0.43 without Cr on BN, which was 2.2 eV too low. Three more were stopped unfinished.", "properties": {"electron barrier": {"bar": "missed, with an error in a change of substrate of 0.63 eV, against a bar of 0.40 and 1.31 for predicting no change", "least_change_taken_as_resolved": "0.65 eV"}, "hole barrier": {"bar": "missed, with an error in a change of substrate of 0.80 eV, against a bar of 0.40 and 1.71 for predicting no change", "least_change_taken_as_resolved": "0.8 eV"}}, "failed": {"a barrier's change between two metals on one substrate": "an error of 0.44 eV, against a bar of 0.40 and 0.38 for predicting no change", "work of separation": "an error in a change of 1.04 J/m², against a bar of 0.45 and 0.54 for predicting no change"}}, "known_limit": "Against measurements of liquid metals on crystals with a gap, this method's works of separation did worse than predicting no change. They are those of ideal, clean faces, and can be many times the measured ones, above all on diamond, SiC and nitrides.", "warnings": ["Nothing tests how far the two crystals would react in time, or whether this interface could be grown. Other faces, endings or oxygen contents can give very different values."], "substrate": {"formula": "HfSiO4", "space_group": "I4_1/amd", "lattice_lengths_A": [6.557, 6.557, 5.963], "face": "(100)", "cells_in_the_ending": 1, "outer_planes_before_relaxing": "O₂, Hf₂Si₂O₄ at 1.2 Å, O₂ at 2.4 Å", "on_the_relaxed_bare_face": "each element's outermost atom lies at a depth of 0.0 Å for O, 1.1 Å for Si and 1.2 Å for Hf", "hse06_gap_eV": 7.29, "r2scan_rvv10_gap_without_spin_orbit_coupling_eV": 6.06, "spin_orbit_coupling_included": true, "bare_ionisation_energy_eV": 9.15, "bare_electron_affinity_eV": 1.86}, "film": {"formula": "Mg", "space_group": "P6_3/mmc", "lattice_lengths_A": [3.142, 3.142, 5.236], "face": "(10-11)", "cells_in_the_ending": 1, "outer_planes_before_relaxing": "Mg, Mg at 0.4 Å, Mg at 2.4 Å, Mg at 2.8 Å", "note": "The lattice lengths are the unstrained crystal's, and the bare levels the strained film's.", "bare_work_function_eV": 3.79}, "fit": "4 cells of Mg(10-11) on 2 of HfSiO₄(100), with [1-210] along [010], in 78.2 Å² and 184 atoms; the film is strained by +4.3% and +1.0% in the plane and −2.4% along its normal", "values": {"electron_barrier_eV": 1.87, "hole_barrier_eV": 5.42, "work_of_separation_J_per_m2": 1.0, "shortest_distance_across_A": 1.95, "interface_dipole_eV": 0.06}, "standard_errors": {}, "definitions": {"electron_barrier_eV": "The substrate's conduction edge less the Fermi level.", "hole_barrier_eV": "The Fermi level less the substrate's valence edge.", "work_of_separation_J_per_m2": "The energy to part the interface into two relaxed slabs, with the film still strained.", "shortest_distance_across_A": "The shortest distance between an atom of the substrate and one of the film.", "interface_dipole_eV": "How far joining raises the film's levels against the substrate's, from where a common vacuum level puts them."}, "search": ["the learned potential PET-MAD, with D3's dispersion, relaxed 32 placings, and has a work of separation of 1.12 J/m² for this one", "HfSiO₄ ends, before relaxing and in one cell of its face, in O₂, Hf₂Si₂O₄ at 1.2 Å, O₂ at 2.4 Å", "Mg ends, before relaxing and in one cell of its face, in Mg, Mg at 0.4 Å, Mg at 2.4 Å, Mg at 2.8 Å"], "other_endings": [], "bonding": "shortest distance across 1.95 Å (Mg–O, the film's atom first); contacts within 1.17 times their covalent radii and 0.7 Å of both atoms' shortest: Mg–O 7.7 per nm² at 1.95–2.20 Å, Mg–Hf 2.6 per nm² at 3.42–3.49 Å", "structure": {"cell_A": [[0.0, 6.557, 0.0], [-11.925, 0.0, 0.0], [0.0, 0.0, 44.8]], "symbols": "O O Hf Hf Si Si O O O O O O O O Hf Hf Si Si O O O O O O O O Hf Hf Si Si O O O O O O O O Hf Hf Si Si O O O O O O O O Hf Hf Si Si O O O O O O O O Hf Hf Si Si O O O O O O O O Hf Hf Si Si O O O O O O O O Hf Hf Si Si O O O O O O O O Hf Hf Si Si O O O O O O O O Hf Hf Si Si O O O O O O O O Hf Hf Si Si O O O O O O O O Hf Hf Si Si O O O O O O Mg Mg Mg Mg Mg Mg Mg Mg Mg Mg Mg Mg Mg Mg Mg Mg Mg Mg Mg Mg Mg Mg Mg Mg Mg Mg Mg Mg Mg Mg Mg Mg Mg Mg Mg Mg Mg Mg Mg Mg", "substrate_atoms": 144, "positions_from_the_learned_potential_A": [[-1.24, 3.28, 7.27], [-0.25, 0.0, 7.27], [-4.54, 6.56, 8.5], [-2.91, 3.28, 8.5], [-6.0, 3.28, 8.32], [-1.46, 6.55, 8.33], [-4.85, 2.09, 8.32], [-2.6, 1.18, 8.32], [-4.85, 4.46, 8.32], [-2.6, 5.37, 8.32], [-0.48, 6.56, 9.67], [-1.02, 3.28, 9.67], [-4.08, 6.56, 10.52], [-3.38, 3.28, 10.52], [-1.47, 3.28, 11.72], [-5.98, 6.56, 11.72], [-2.99, 6.56, 11.73], [-4.46, 3.28, 11.73], [-1.92, 5.34, 11.74], [-5.53, 4.49, 11.74], [-1.92, 1.21, 11.74], [-5.54, 2.06, 11.74], [-3.4, 3.28, 12.95], [-4.06, 6.56, 12.95], [-1.08, 3.28, 13.8], [-0.41, 6.56, 13.8], [-4.47, 6.56, 15.01], [-2.98, 3.28, 15.01], [-5.96, 3.28, 15.01], [-1.49, 6.56, 15.01], [-4.89, 2.07, 15.01], [-2.57, 1.21, 15.01], [-4.89, 4.49, 15.01], [-2.57, 5.34, 15.01], [-0.41, 0.0, 16.23], [-1.08, 3.28, 16.23], [-4.06, 6.56, 17.08], [-3.4, 3.28, 17.08], [-1.49, 3.28, 18.29], [-5.96, 6.56, 18.29], [-2.98, 6.56, 18.29], [-4.47, 3.28, 18.29], [-1.9, 5.34, 18.29], [-5.55, 4.49, 18.29], [-1.9, 1.21, 18.29], [-5.55, 2.07, 18.29], [-3.4, 3.28, 19.51], [-4.06, 6.56, 19.51], [-1.08, 3.28, 20.36], [-0.41, 6.56, 20.36], [-4.47, 0.0, 21.52], [-2.99, 3.28, 21.52], [-5.96, 3.28, 21.56], [-1.49, 0.0, 21.55], [-4.9, 2.07, 21.58], [-2.56, 1.22, 21.58], [-4.9, 4.49, 21.58], [-2.56, 5.34, 21.57], [-0.43, 0.0, 22.79], [-1.06, 3.28, 22.79], [-4.05, 0.0, 23.62], [-3.4, 3.28, 23.61], [-1.53, 3.28, 24.79], [-5.93, 0.0, 24.83], [-2.99, 0.0, 24.84], [-4.46, 3.28, 24.83], [-1.89, 5.36, 24.87], [-5.56, 4.48, 24.85], [-1.89, 1.21, 24.86], [-5.56, 2.08, 24.85], [-3.36, 3.28, 26.02], [-4.09, 0.01, 26.01], [-7.2, 3.28, 7.27], [-6.21, 0.0, 7.27], [-10.51, 6.56, 8.5], [-8.87, 3.28, 8.5], [-0.04, 3.28, 8.32], [-7.42, 6.55, 8.33], [-10.82, 2.09, 8.32], [-8.56, 1.18, 8.32], [-10.82, 4.46, 8.32], [-8.56, 5.37, 8.32], [-6.44, 6.56, 9.67], [-6.98, 3.28, 9.67], [-10.04, 6.56, 10.52], [-9.34, 3.28, 10.52], [-7.43, 3.28, 11.72], [-0.02, 6.56, 11.72], [-8.95, 6.56, 11.73], [-10.43, 3.28, 11.73], [-7.88, 5.34, 11.74], [-11.5, 4.49, 11.74], [-7.88, 1.21, 11.74], [-11.5, 2.06, 11.74], [-9.36, 3.28, 12.95], [-10.02, 6.56, 12.95], [-7.04, 3.28, 13.8], [-6.38, 6.56, 13.8], [-10.43, 6.56, 15.01], [-8.94, 3.28, 15.01], [-11.92, 3.28, 15.01], [-7.45, 6.56, 15.01], [-10.85, 2.07, 15.01], [-8.53, 1.21, 15.01], [-10.85, 4.49, 15.01], [-8.53, 5.34, 15.01], [-6.38, 0.0, 16.23], [-7.04, 3.28, 16.23], [-10.02, 6.56, 17.08], [-9.36, 3.28, 17.08], [-7.45, 3.28, 18.29], [-11.92, 6.56, 18.29], [-8.94, 6.56, 18.29], [-10.43, 3.28, 18.29], [-7.87, 5.34, 18.29], [-11.51, 4.49, 18.29], [-7.87, 1.21, 18.29], [-11.51, 2.07, 18.29], [-9.36, 3.28, 19.51], [-10.02, 6.56, 19.51], [-7.04, 3.28, 20.36], [-6.38, 6.56, 20.36], [-10.42, 0.0, 21.53], [-8.95, 3.28, 21.53], [-11.92, 3.28, 21.56], [-7.45, 6.56, 21.56], [-10.85, 2.07, 21.6], [-8.52, 1.21, 21.59], [-10.85, 4.49, 21.6], [-8.53, 5.35, 21.59], [-6.4, 0.0, 22.81], [-7.03, 3.28, 22.8], [-10.02, 0.0, 23.69], [-9.34, 3.28, 23.69], [-7.44, 3.28, 24.81], [-0.01, 0.0, 24.8], [-8.93, 0.0, 24.89], [-10.45, 3.28, 24.87], [-7.86, 5.35, 24.94], [-11.52, 4.5, 24.88], [-7.86, 1.22, 24.94], [-11.53, 2.07, 24.88], [-9.5, 3.28, 26.19], [-9.96, 0.0, 26.17], [-1.37, 1.65, 37.53], [-4.64, 1.65, 37.13], [-2.72, 0.01, 35.22], [-11.91, 1.65, 34.72], [-4.04, 1.65, 32.85], [-1.3, 0.01, 32.38], [-5.41, 0.01, 30.56], [-2.63, 1.63, 30.11], [-0.78, 0.01, 28.26], [-4.05, 0.0, 27.94], [-7.34, 3.29, 37.53], [-10.6, 3.29, 37.13], [-8.68, 1.65, 35.22], [-5.94, 3.29, 34.72], [-10.0, 3.29, 32.85], [-7.27, 1.65, 32.38], [-11.25, 1.62, 30.5], [-8.62, 3.29, 29.97], [-6.69, 1.68, 28.14], [-9.93, 1.64, 27.49], [-1.37, 4.93, 37.53], [-4.64, 4.93, 37.13], [-2.72, 3.29, 35.22], [-11.91, 4.93, 34.72], [-4.04, 4.93, 32.85], [-1.3, 3.28, 32.38], [-5.37, 3.29, 30.53], [-2.63, 4.94, 30.11], [-0.67, 3.28, 28.34], [-3.81, 3.28, 27.91], [-7.34, 0.01, 37.53], [-10.6, 0.01, 37.13], [-8.68, 4.93, 35.22], [-5.94, 0.01, 34.72], [-10.0, 0.01, 32.85], [-7.27, 4.92, 32.38], [-11.25, 4.95, 30.5], [-8.61, 0.01, 29.96], [-6.68, 4.89, 28.14], [-9.93, 4.93, 27.49]], "relaxed_positions_A": [[-1.24, 3.28, 7.27], [-0.25, 0.0, 7.27], [-4.54, 6.56, 8.5], [-2.91, 3.28, 8.5], [-6.0, 3.28, 8.32], [-1.46, 6.55, 8.33], [-4.85, 2.09, 8.32], [-2.6, 1.18, 8.32], [-4.85, 4.46, 8.32], [-2.6, 5.37, 8.32], [-0.48, 6.56, 9.67], [-1.02, 3.28, 9.67], [-4.08, 6.56, 10.52], [-3.38, 3.28, 10.52], [-1.47, 3.28, 11.72], [-5.98, 6.56, 11.72], [-2.99, 6.56, 11.73], [-4.46, 3.28, 11.73], [-1.92, 5.34, 11.74], [-5.53, 4.49, 11.74], [-1.92, 1.21, 11.74], [-5.54, 2.06, 11.74], [-3.4, 3.28, 12.95], [-4.06, 6.56, 12.95], [-1.08, 3.28, 13.8], [-0.41, 6.56, 13.8], [-4.47, 6.56, 15.01], [-2.98, 3.28, 15.01], [-5.96, 3.28, 15.01], [-1.49, 6.56, 15.01], [-4.89, 2.07, 15.01], [-2.57, 1.21, 15.01], [-4.89, 4.49, 15.01], [-2.57, 5.34, 15.01], [-0.41, 0.0, 16.23], [-1.08, 3.28, 16.23], [-4.06, 6.56, 17.08], [-3.4, 3.28, 17.08], [-1.49, 3.28, 18.29], [-5.96, 6.56, 18.29], [-2.98, 6.56, 18.29], [-4.47, 3.28, 18.29], [-1.9, 5.34, 18.29], [-5.55, 4.49, 18.29], [-1.9, 1.21, 18.29], [-5.55, 2.07, 18.29], [-3.4, 3.28, 19.51], [-4.06, 6.56, 19.51], [-1.08, 3.28, 20.36], [-0.41, 6.56, 20.36], [-4.47, 0.0, 21.57], [-2.98, 3.28, 21.56], [-5.96, 3.28, 21.57], [-1.49, 0.0, 21.57], [-4.89, 2.06, 21.57], [-2.56, 1.21, 21.56], [-4.89, 4.49, 21.56], [-2.56, 5.34, 21.56], [-0.41, 0.0, 22.78], [-1.07, 3.28, 22.79], [-4.05, 0.0, 23.61], [-3.4, 3.28, 23.61], [-1.52, 3.28, 24.86], [-5.93, 0.0, 24.85], [-2.99, 0.0, 24.84], [-4.47, 3.28, 24.82], [-1.9, 5.35, 24.83], [-5.56, 4.49, 24.8], [-1.9, 1.21, 24.83], [-5.56, 2.07, 24.8], [-3.39, 3.28, 26.02], [-4.09, 0.0, 26.01], [-7.2, 3.28, 7.27], [-6.21, 0.0, 7.27], [-10.51, 6.56, 8.5], [-8.87, 3.28, 8.5], [-0.04, 3.28, 8.32], [-7.42, 6.55, 8.33], [-10.82, 2.09, 8.32], [-8.56, 1.18, 8.32], [-10.82, 4.46, 8.32], [-8.56, 5.37, 8.32], [-6.44, 6.56, 9.67], [-6.98, 3.28, 9.67], [-10.04, 6.56, 10.52], [-9.34, 3.28, 10.52], [-7.43, 3.28, 11.72], [-0.02, 6.56, 11.72], [-8.95, 6.56, 11.73], [-10.43, 3.28, 11.73], [-7.88, 5.34, 11.74], [-11.5, 4.49, 11.74], [-7.88, 1.21, 11.74], [-11.5, 2.06, 11.74], [-9.36, 3.28, 12.95], [-10.02, 6.56, 12.95], [-7.04, 3.28, 13.8], [-6.38, 6.56, 13.8], [-10.43, 6.56, 15.01], [-8.94, 3.28, 15.01], [-11.92, 3.28, 15.01], [-7.45, 6.56, 15.01], [-10.85, 2.07, 15.01], [-8.53, 1.21, 15.01], [-10.85, 4.49, 15.01], [-8.53, 5.34, 15.01], [-6.38, 0.0, 16.23], [-7.04, 3.28, 16.23], [-10.02, 6.56, 17.08], [-9.36, 3.28, 17.08], [-7.45, 3.28, 18.29], [-11.92, 6.56, 18.29], [-8.94, 6.56, 18.29], [-10.43, 3.28, 18.29], [-7.87, 5.34, 18.29], [-11.51, 4.49, 18.29], [-7.87, 1.21, 18.29], [-11.51, 2.07, 18.29], [-9.36, 3.28, 19.51], [-10.02, 6.56, 19.51], [-7.04, 3.28, 20.36], [-6.38, 6.56, 20.36], [-10.43, 0.0, 21.58], [-8.95, 3.28, 21.58], [-11.93, 3.28, 21.58], [-7.45, 6.56, 21.57], [-10.85, 2.07, 21.58], [-8.53, 1.21, 21.58], [-10.85, 4.49, 21.58], [-8.53, 5.34, 21.58], [-6.39, 0.0, 22.8], [-7.04, 3.28, 22.79], [-10.02, 0.0, 23.67], [-9.34, 3.28, 23.67], [-7.45, 3.28, 24.86], [-0.01, 0.0, 24.86], [-8.94, 0.0, 24.88], [-10.45, 3.28, 24.86], [-7.87, 5.34, 24.88], [-11.51, 4.5, 24.84], [-7.87, 1.22, 24.88], [-11.51, 2.06, 24.84], [-9.45, 3.28, 26.15], [-9.97, 0.0, 26.15], [-1.33, 1.65, 37.56], [-4.6, 1.64, 37.16], [-2.68, 0.01, 35.25], [-11.86, 1.64, 34.75], [-3.99, 1.64, 32.87], [-1.26, 0.0, 32.41], [-5.38, 0.0, 30.61], [-2.6, 1.63, 30.13], [-0.77, 0.0, 28.19], [-4.05, 0.0, 27.96], [-7.29, 3.29, 37.56], [-10.56, 3.28, 37.16], [-8.64, 1.65, 35.25], [-5.9, 3.28, 34.75], [-9.96, 3.28, 32.87], [-7.22, 1.64, 32.41], [-11.26, 1.63, 30.49], [-8.61, 3.28, 30.03], [-6.68, 1.67, 28.19], [-9.9, 1.64, 27.55], [-1.33, 4.93, 37.56], [-4.6, 4.92, 37.16], [-2.68, 3.29, 35.25], [-11.86, 4.92, 34.75], [-3.99, 4.92, 32.87], [-1.26, 3.28, 32.41], [-5.34, 3.28, 30.57], [-2.6, 4.93, 30.13], [-0.69, 3.28, 28.25], [-3.83, 3.28, 27.93], [-7.29, 0.01, 37.56], [-10.56, 0.01, 37.16], [-8.64, 4.92, 35.25], [-5.9, 0.0, 34.75], [-9.96, 0.01, 32.87], [-7.22, 4.92, 32.41], [-11.26, 4.93, 30.49], [-8.6, 0.0, 30.01], [-6.68, 4.89, 28.19], [-9.9, 4.92, 27.55]], "largest_force_eV_per_A": 0.009}, "run_times": ["structure search with the learned potential PET-MAD and D3 (184 atoms): 333 s on 16 vCPUs (Intel Xeon).", "r²SCAN+rVV10 potentials and edges of a bulk crystal in our DFT code (12 atoms): 7 s on 16 vCPUs (AMD EPYC).", "HSE06 band edges of a bulk crystal in our DFT code (12 atoms): 29 s on 16 vCPUs (Intel Xeon).", "r²SCAN+rVV10 relaxation of a slab in our DFT code, 3 runs (40 to 184 atoms): 18 to 2,601 s each on 16 vCPUs (Intel Xeon).", "r²SCAN+rVV10 single point of a slab in our DFT code (184 atoms): 325 s on 60 vCPUs (Intel Xeon).", "r²SCAN+rVV10 single point of a slab in our DFT code, 2 runs (40 to 144 atoms): 52 to 194 s each on 16 vCPUs (Intel Xeon)."]}